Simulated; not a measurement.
{"material": "Fm-3m Co(111) on P6₃/mmc BN(0001)", "family": "metals on semiconductors and insulators", "design": {"substrate": "BN", "film": "Co Fm-3m", "fit": 1}, "method": "One abrupt interface between two stoichiometric slabs in vacuum, at 0 K, with the film strained to the substrate. Indices are on the axes of each space group's standard setting. Each crystal was relaxed beforehand in r²SCAN+rVV10 in VASP. The learned potential PET-MAD ranked its faces and endings, and with D3 chose the arrangement, and but for magnetic metals and some other magnets set the film's thinning and inner displacements and each slab's far face, which DFT holds as they are. r²SCAN+rVV10 in our DFT code (PAW, 480 eV, dipole correction) relaxed up to 6 Å on each side of the interface, and the same atoms of each slab alone, for up to three pairs of endings. The values are those of the pair with the highest work of separation less the cost of its two cuts, which is the potential's less what the bare slabs gain in DFT. Band edges are those of the unstrained bulk crystals in HSE06, plus any spin–orbit shift from r²SCAN in VASP, lined up by the atoms' potentials in each slab's middle, and followed to the interface along any field there.", "check_against_measurements": {"summary": "The barriers were compared with published measurements on 249 pairs, whatever face was measured and with a pair's two barriers related by its measured gap, and were 0.45 eV off for electrons and 0.53 for holes (root mean square), with the largest misses on wide gaps. Their differences between two substrates under one metal beat predicting none, though for electrons only narrowly without the gaps of over 5 eV, but those between two metals on one substrate didn't: they were 0.44 eV off against 0.38, though 70% of those measured at 0.2 eV or more had the right sign. The works were compared with those of 62 pairs, mostly from liquid drops on ceramics or glass and then raised by 28% (the median by which the solid metals' calculated surface energies exceed their liquids' measured surface tensions), and were 0.76 J/m² too high on average, most of all on nitrides, SiC and diamond, and their differences were worse than predicting none (1.04 against 0.54 J/m²). The dipole is unchecked. Where two metals' barriers were calculated to differ by 0.65 eV or more, the measured difference was typically a third of that, so a ranking of metals is the calculation's, and may not hold in real contacts. The 25 electron barriers that were calculated at 0.6 eV or less, with 1.5 eV or more for holes, were 0.5 eV too low on average. About a fifth of the library was added after this comparison: most of its magnets, ordered alloys and semimetals, every crystal of over 24 atoms, and those with Pr, Nd or a noble gas. Eleven electron barriers with those metals, seven of them Cr's, were then 0.77 eV off, or 0.43 without Cr on BN, which was 2.2 eV too low. Three more were stopped unfinished.", "properties": {"electron barrier": {"bar": "missed, with an error in a change of substrate of 0.63 eV, against a bar of 0.40 and 1.31 for predicting no change", "least_change_taken_as_resolved": "0.65 eV"}, "hole barrier": {"bar": "missed, with an error in a change of substrate of 0.80 eV, against a bar of 0.40 and 1.71 for predicting no change", "least_change_taken_as_resolved": "0.8 eV"}}, "failed": {"a barrier's change between two metals on one substrate": "an error of 0.44 eV, against a bar of 0.40 and 0.38 for predicting no change", "work of separation": "an error in a change of 1.04 J/m², against a bar of 0.45 and 0.54 for predicting no change"}}, "known_limit": "Against measurements of liquid metals on crystals with a gap, this method's works of separation did worse than predicting no change. They are those of ideal, clean faces, and can be many times the measured ones, above all on diamond, SiC and nitrides.", "warnings": ["Nothing tests how far the two crystals would react in time, or whether this interface could be grown. Other faces, endings or oxygen contents can give very different values."], "substrate": {"formula": "BN", "space_group": "P6_3/mmc", "lattice_lengths_A": [2.502, 2.502, 6.471], "face": "(0001)", "cells_in_the_ending": 1, "outer_planes_before_relaxing": "BN, BN at 3.2 Å", "on_the_relaxed_bare_face": "each element's outermost atom lies at a depth of 0.0 Å for B and 0.0 Å for N", "hse06_gap_eV": 5.52, "r2scan_rvv10_gap_without_spin_orbit_coupling_eV": 4.72, "spin_orbit_coupling_included": false, "bare_ionisation_energy_eV": 6.58, "bare_electron_affinity_eV": 1.07}, "film": {"formula": "Co", "space_group": "Fm-3m", "lattice_lengths_A": [3.502, 3.502, 3.502], "face": "(111)", "cells_in_the_ending": 1, "outer_planes_before_relaxing": "Co, Co at 2.0 Å", "note": "The lattice lengths are the unstrained crystal's, and the bare levels the strained film's.", "bare_work_function_eV": 5.14}, "fit": "1 cell of Co(111) on 1 of BN(0001), with [1-10] along [11-20], in 5.4 Å² and 18 atoms; the film is strained by +1.0% and +1.0% in the plane and −1.1% along its normal", "values": {"electron_barrier_eV": 2.37, "hole_barrier_eV": 3.15, "work_of_separation_J_per_m2": 1.07, "shortest_distance_across_A": 2.16, "interface_dipole_eV": 1.7}, "standard_errors": {}, "definitions": {"electron_barrier_eV": "The substrate's conduction edge less the Fermi level.", "hole_barrier_eV": "The Fermi level less the substrate's valence edge.", "work_of_separation_J_per_m2": "The energy to part the interface into two relaxed slabs, with the film still strained.", "shortest_distance_across_A": "The shortest distance between an atom of the substrate and one of the film.", "interface_dipole_eV": "How far joining raises the film's levels against the substrate's, from where a common vacuum level puts them."}, "search": ["the learned potential PET-MAD, with D3's dispersion, relaxed 32 placings, and has a work of separation of 1.42 J/m² for this one", "BN ends, before relaxing and in one cell of its face, in BN, BN at 3.2 Å", "the potential has no spin, and was given Ni in place of Co", "in the search, ferromagnetic Co kept its bulk's structure throughout"], "other_endings": [], "bonding": "shortest distance across 2.16 Å (Co–N, the film's atom first); contacts within 1.17 times their covalent radii and 0.7 Å of both atoms' shortest: Co–N 18.4 per nm² at 2.16 Å", "structure": {"cell_A": [[2.502, 0.0, 0.0], [-1.251, 2.167, 0.0], [0.0, 0.0, 43.2]], "symbols": "B N B N B N B N B N B N Co Co Co Co Co Co", "substrate_atoms": 12, "positions_from_the_learned_potential_A": [[0.02, 1.44, 7.34], [1.27, 0.72, 7.34], [1.24, 0.71, 10.67], [-0.01, 1.44, 10.67], [0.0, 1.44, 14.03], [1.25, 0.72, 14.03], [1.25, 0.72, 17.27], [0.0, 1.44, 17.27], [-0.0, 1.45, 20.63], [1.25, 0.73, 20.62], [1.24, 0.72, 23.98], [-0.01, 1.44, 23.83], [1.24, 2.17, 35.86], [1.24, 0.72, 33.86], [-0.01, 1.44, 31.86], [1.24, 2.17, 29.86], [1.24, 0.72, 27.86], [-0.01, 1.44, 25.86]], "relaxed_positions_A": [[0.02, 1.44, 7.34], [1.27, 0.72, 7.34], [1.24, 0.71, 10.67], [-0.01, 1.44, 10.67], [0.0, 1.44, 14.03], [1.25, 0.72, 14.03], [1.25, 0.72, 17.27], [0.0, 1.44, 17.27], [-0.0, 1.45, 20.61], [1.25, 0.73, 20.61], [1.24, 0.72, 23.88], [-0.01, 1.44, 23.77], [1.24, 2.17, 35.9], [1.24, 0.72, 33.9], [-0.01, 1.44, 31.91], [1.24, 2.17, 29.9], [1.24, 0.72, 27.86], [-0.01, 1.44, 25.93]], "largest_force_eV_per_A": 0.032}, "run_times": ["structure search with the learned potential PET-MAD and D3 (18 atoms): 79 s on 16 vCPUs (AMD EPYC).", "r²SCAN+rVV10 potentials and edges of a bulk crystal in our DFT code (4 atoms): 3 s on 16 vCPUs (AMD EPYC).", "HSE06 band edges of a bulk crystal in our DFT code (4 atoms): 4 s on 16 vCPUs (AMD EPYC).", "r²SCAN+rVV10 relaxation of a slab in our DFT code, 3 runs (6 to 18 atoms): 13 to 56 s each on 16 vCPUs (AMD EPYC).", "r²SCAN+rVV10 single point of a slab in our DFT code, 3 runs (6 to 18 atoms): 9 to 41 s each on 16 vCPUs (AMD EPYC, Intel Xeon)."]}